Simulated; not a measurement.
{"property": "local vibrational modes of a defect", "host": "hafnon, HfSiO₄", "formula": "HfSiO4", "defect": "Si on a site of Hf paired with an interstitial H", "symbol": "Si_Hf–H_i", "charge": "+1", "space_group_of_the_host": "I4_1/amd", "series": ["Local modes of an interstitial H paired with another defect, in hafnon, HfSiO₄", "Local modes of Si_Hf–H_i in hafnon, HfSiO₄, by charge", "Local modes of Si_Hf–H_i(+1) across hosts"], "method": "Every value is calculated by DFT, and not measured, in the plane-wave PAW program VASP 6.6.1, and is in the meta-GGA r²SCAN unless it's under another method's name. The cell has 96 sites, on the lattice of r²SCAN in our DFT code, with one mean-value k-point, a cutoff of 500 eV and the PAW files H_GW, Hf_sv_GW, O_GW_new and Si. Its charge has a uniform background, and its forces no correction for that. Each run began with a rough one in PBEsol, from neutral atoms, whose mismatch in charge can set off a BRMIX warning there. The form and spin that it starts from were the lowest at this charge in HSE06, in a search of many sites, shapes and spins in our DFT code, on an earlier build, in which this charge is stable for some Fermi levels. That leaves out states whose carrier spreads into the host's bands. Such a search misses a lower form in about 4% of cases. r²SCAN relaxed that start, and moved the light atom (H#1) by ±0.02 Å along three axes. The other force constants began as the perfect supercell's in r²SCAN, with guessed springs for new bonds. Those that a local mode needs were then calculated, by further moves along it, until at least 95% of it lay along calculated moves. That analysis is by our own code. To compare methods, the screened hybrid HSE06 and the GGAs PBEsol and RPBE were each set to relax the defect in that cell, and to move it there along the highest of those modes, up to three (only the highest of a degenerate set), allowing for a small change in their shape. All keep that one lattice. Each method's own would change its values. A stretch's anharmonic levels solve Schrödinger's equation on r²SCAN's curve along that mode alone. That leaves out its coupling to bends, rotation and the neighbours' own motion, which matters most for H between two atoms or in a strong hydrogen bond. There is no dispersion term, spin–orbit coupling, temperature or zero-point expansion of the lattice.", "lab_check": "For modes of H, r²SCAN passed a check against 43 measured lines, mostly stretches, in Si, Ge, III–V and II–VI compounds and oxides. Taking the anharmonic fundamental where one is given, it was 3.3% off on average and 12% at worst, and its changes between defects in one host were 15% off, with the right sign in all 61 that were over 3%. Ten of those stretches have only a harmonic value, which was 5% too high on average. With the same anharmonic shifts, HSE06 was about 4% off (mostly too high), PBEsol 6% (mostly too low) and RPBE 3%. Over both H and heavier atoms, 45 isotope shifts were 4.6% off. Most of the measured lines were read in abstracts, reviews and tables, and no mode in a gap of the host's bands was among them.", "known_error": "In 95 defects in oxides, nitrides and other crystals with wide gaps, a cell of about twice this size changed local modes by 0.5% on average and 2.6% at most, but for one that relaxed otherwise. A 2×2×2 k-mesh changed those of about 120 defects by 0.2% on average and 3% at most. Harder PAW files at 950 eV changed 115 defects' modes by 0.5% on average and 7% at most. Moving every atom changed three defects' by at most 0.2%. A mode near a band's edge can count as local in one cell and not in another, and one can be missed if it's weakly localised, above all in a gap, or if it lies mostly on a displaced neighbour. Under 1,000 cm⁻¹ HSE06's values, which come from its forces, are now and then rough. ", "definitions": "A local mode here lies outside the perfect crystal's phonon bands (over 1% above their top, or in a gap and 2.5% clear of them), and has at least 30% of its kinetic energy on the light atoms and their neighbours. The defect's other atoms may have modes of their own, which are given apart, and only where they were calculated and lie over 2% above the bands. The point group is that of the atoms within about 3 Å of the defect, to 0.05 Å. Modes that it makes degenerate are given as one, at their mean, since the cell's shape and its k-points can split them, and can lower the point group too. Wavenumbers are harmonic unless they're called anharmonic, and are for each element's commonest isotope. Whether a mode shows in infrared absorption or Raman scattering isn't calculated. A light atom's force constants and own wavenumbers are with every other atom held, along its three principal axes, and aren't lines of a spectrum. Its quartiles are those of the wavenumbers among which its kinetic energy along that axis is shared once all atoms move. Inside the host's bands these are rough, since they rest mostly on the perfect crystal's force constants, and are no sharp lines. A small v is a vacancy.", "structure_in_r²SCAN": {"shape": "One H lies between the sites, with 1 O at 1.00 Å. One Si lies 0.78 Å from an 8-fold site of Hf, with 5 O at 1.69 to 1.95 Å and 1 Si at 2.52 Å. Those two atoms are 2.55 Å apart.", "point_group": "C1", "atoms_Å": {"H#1": "0.000 0.000 0.000", "O#2": "-0.680 -0.620 -0.381", "Si#3": "1.872 -0.775 -1.553", "O#4": "1.267 0.523 1.083", "Si#5": "1.373 -0.754 2.053", "O#6": "2.597 -0.693 3.145"}, "largest_force_left_eV/Å": 0.01}, "electrons_in_r²SCAN": {"net_spin_μB": 0, "least_gap_within_one_spin_at_the_k_point_eV": 5.06, "energies_of_other_net_spins_above_it_unrelaxed_eV": {"2 μB": 5.07}}, "top_of_the_host's_phonon_bands_in_r²SCAN": "1117 cm⁻¹, from the force constants of a perfect cell of 180 sites. Those lack the long-range field of the longest longitudinal optical waves, which may lie higher, or in a gap. Without that field a gap among the optical bands can also close, and a mode in it then isn't listed.", "local_modes": [{"r²SCAN_wavenumber_cm⁻¹": 3131, "degeneracy": 1, "lies": "180% above the host's phonon bands", "motion": "It mainly stretches O#2–H#1.", "shares_of_its_kinetic_energy": {"H#1": 0.94, "O#2": 0.06}, "moves_for_a_longest_of_1": {"H#1": "0.69 0.65 0.31", "O#2": "-0.05 -0.04 -0.02"}, "changes_of_bonds_with_those_moves": {"H#1–O#2": 1.06}, "direction_of_H#1's_move": "72° from the c axis", "isotopes_in_r²SCAN": [{"change": "D in place of H at H#1", "wavenumber_cm⁻¹": 2285, "shift_cm⁻¹": -846.0, "ratio_of_H's_to_D's": 1.37}, {"change": "¹⁸O in place of ¹⁶O at O#2", "wavenumber_cm⁻¹": 3120, "shift_cm⁻¹": -10.7}], "anharmonic_in_r²SCAN": {"fundamental_cm⁻¹": "not given, as the stretch pulls on the neighbours too hard for one coordinate to describe it, which makes its harmonic value rough too", "change_in_O#2–H#1_in_Å_and_energy_in_eV": ["-0.270 2.861", "-0.135 0.463", "0.000 0.000", "0.135 0.216", "0.270 0.594", "0.406 0.915", "0.541 1.114", "0.676 1.206"]}, "by_method_cm⁻¹": {"r²SCAN": 3131, "HSE06": 3231, "PBEsol": 2643, "RPBE": 2900}, "methods'_range_as_%_of_their_mean": 19.8}, {"r²SCAN_wavenumber_cm⁻¹": 1226, "degeneracy": 1, "lies": "10% above the host's phonon bands", "motion": "H#1 moves across its bond to O#2: a bend, or wag.", "shares_of_its_kinetic_energy": {"H#1": 0.9, "O#2": 0.05}, "moves_for_a_longest_of_1": {"H#1": "-0.57 0.17 0.80", "O#2": "-0.01 -0.02 -0.06"}, "direction_of_H#1's_move": "37° from the c axis", "isotopes_in_r²SCAN": [{"change": "D in place of H at H#1", "no_value": "It then mixes with other modes, or no longer counts as local."}, {"change": "¹⁸O in place of ¹⁶O at O#2", "wavenumber_cm⁻¹": 1223, "shift_cm⁻¹": -3.4}], "by_method_cm⁻¹": {"r²SCAN": 1226, "HSE06": 1234, "PBEsol": 1243, "RPBE": 1232}, "methods'_range_as_%_of_their_mean": 1.3}, {"r²SCAN_wavenumber_cm⁻¹": 736, "degeneracy": 1, "lies": "in the gap between the host's phonon bands, from 681 to 877 cm⁻¹", "motion": "H#1 moves across its bond to O#2: a bend, or wag.", "shares_of_its_kinetic_energy": {"H#1": 0.52, "O#6": 0.07, "O#2": 0.07, "Si#5": 0.06, "O#4": 0.06}, "moves_for_a_longest_of_1": {"H#1": "0.45 -0.78 0.43", "O#2": "-0.08 0.02 -0.02", "O#4": "0.03 0.06 0.05", "Si#5": "-0.01 0.02 -0.06", "O#6": "-0.09 0.00 -0.02"}, "direction_of_H#1's_move": "65° from the c axis", "isotopes_in_r²SCAN": [{"change": "D in place of H at H#1", "no_value": "It then mixes with other modes, or no longer counts as local."}], "by_method_cm⁻¹": {"r²SCAN": 736, "HSE06": 753, "PBEsol": 797, "RPBE": 767}, "methods'_range_as_%_of_their_mean": 8.1}], "light_atoms_in_r²SCAN": [{"atom": "H#1", "neighbours_Å": {"O#2": 0.996}, "nearest_N_O_or_F_that_it_faces": "O#4, at 1.75 Å from it and 2.69 Å from O#2, with an angle of 157° at the H", "principal_axes": [{"axis": "-0.70 -0.65 -0.31", "force_constant_eV/Å²": 34.1, "own_wavenumber_cm⁻¹": 3033, "quartiles_cm⁻¹": [3130, 3130, 3130]}, {"axis": "-0.56 0.22 0.80", "force_constant_eV/Å²": 5.17, "own_wavenumber_cm⁻¹": 1182, "quartiles_cm⁻¹": [1230, 1230, 1230]}, {"axis": "0.45 -0.73 0.51", "force_constant_eV/Å²": 1.72, "own_wavenumber_cm⁻¹": 681, "quartiles_cm⁻¹": [600, 740, 740]}], "harmonic_zero_point_energy_saved_by_D_meV": 86}], "bonds_by_method_Å": {"H#1–O#2": {"r²SCAN": 0.996, "HSE06": 0.991, "PBEsol": 1.033, "RPBE": 1.011}, "H#1···O#4": {"r²SCAN": 1.747, "HSE06": 1.757, "PBEsol": 1.609, "RPBE": 1.665}}, "host_crystal": {"primitive_cell_Å": ["3.2906 3.2906 2.9854", "-3.2906 -3.2906 2.9854", "3.2906 -3.2906 -2.9854"], "supercell_matrices": {"96 sites": [[-2, 0, 0], [0, 0, -2], [-2, -2, -2]]}}, "run_times": ["r²SCAN relaxation, force constants and local modes, in VASP, in the small cell (97 atoms): 4,590 s on 16 vCPUs (Intel Xeon).", "HSE06 relaxation and displacements, in VASP, in the small cell (97 atoms): 3,657 s on 32 vCPUs (Intel Xeon).", "PBEsol relaxation and displacements, in VASP, in the small cell (97 atoms): 561 s on 16 vCPUs (AMD EPYC).", "RPBE relaxation and displacements, in VASP, in the small cell (97 atoms): 930 s on 16 vCPUs (AMD EPYC).", "r²SCAN single point at another spin, in VASP, in the small cell (97 atoms): 308 s on 16 vCPUs (AMD EPYC)."]}